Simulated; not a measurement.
{"property": "cleavage with guests", "host": "Co", "host_structure": "hcp", "plane": "(0 0 0 1)", "guest": "Te on Co sites", "coverage": "4.78 per nm², which is 1 in 4 of the plane's own cells", "series": ["The cleavage of hcp Co on (0 0 0 1), with guests on Co sites, 1 in 4 cells", "The cleavage of hcp Co on (0 0 0 1), with Te on Co sites"], "definition": "The guests lie in an ordered sheet at the cut. The work of separation is the energy to part the crystal at a cut, per unit area, and so is the sum of the two new faces' energies. The rigid one moves the two sides apart with no atom relaxed, and the traction is its slope with the opening. The relaxed work's change for each guest is the guest's energy on the new face less that in the crystal, which is the segregation energy in Rice and Wang's theory of embrittlement. A negative one weakens the crystal. The number of guests is fixed, as in a fast fracture, and every cell is neutral. The relaxed work takes them from their lowest form in the crystal to their lowest on a face, and the rigid one parts the crystal as it has relaxed around them. The rigid values are those of one cut. The cut one layer further along, or one that leaves the guests on the other half, can be weaker. Other defects of the same atoms in the crystal, such as an interstitial guest beside a vacancy, weren't searched, and may be lower. The z axis is the plane's normal, so a slab's upper face is (0 0 0 1).", "method": "PBEsol in VASP 6.6.1 (a patched build), on 32 sites that are 15.9 Å thick, in a cell of 4.91 × 4.91 Å at 60°, with about 12.5 Å of vacuum once they're apart. The learned potential PET-OMat ranked the plane's cuts, of which PBEsol's lowest was taken, and searched the clean faces for a reconstruction in this cell. It then relaxed the guest from the faces' outermost Co sites, and from each sort of Co site in the crystal, in 22 relaxations. PBEsol relaxed the lowest forms, and every value and structure here is DFT's. In the crystal the plane's lattice and the cell's lean were held, and its height relaxed on the coarser mesh, so the traction at no opening isn't quite zero. The guest was given no moment of its own in its relaxations. Proposed forms in which a layer peels off, or a whole dense plane of a clean face slides onto other sites, were left out, since in a metastable crystal they begin another phase. The slab's middle, with 8 of its atoms, was held as in the crystal. The rest was relaxed on 36 k-points, and the energy is on 81 k-points, with Methfessel–Paxton smearing of 0.16 eV and, where its faces differ, a dipole correction. A relaxation had that only if the slab has a gap and its two vacuum levels differ by over 1 eV. The closed cell has the same points in the plane, and its cut was opened by lengthening its third vector, with fewer points along that as it opens, which can move the curve's tail by up to 3% of the work. All values are from plane waves to 600 eV and the PAW datasets Co_sv_GW and Te. Stresses were corrected for the basis's Pulay stress. The runs had collinear spin, from a ferromagnetic start. r²SCAN, RPBE and r²SCAN+rVV10 repeated the key energies, and the traction at PBEsol's peak, as single points on its structures, strained to their own lattices, but for r²SCAN+rVV10, which is on r²SCAN's. The other functionals had the starting moments of PBEsol's magnetic states, and tried no others. Bader's charges are from critic2. Neighbours are listed out to 2.98 Å, or to 1.22 times the nearest one's distance if that is more, and gaps are those on the k-mesh. There is no spin–orbit coupling, zero-point motion or temperature.", "known_errors": "On the cases calculated so far, the main method missed its check against published measurements, most of them taken from abstracts or at second hand: against solutes' measured enthalpies of segregation to elements' surfaces, the sign was right in 63 of 69. The size was off by 85% (0.33 eV) at the median of 30, and typically 1.7 times the measured one, and the order was right in 87% of the pairs whose measurements differ by over 30%. In a few tests, a finer k-mesh, a thicker slab or single points in a second code, our DFT code, moved a guest's change in the relaxed work by about 0.01 eV, or under 1% of its cell's work. A harder search of 9 random cases moved none by over 0.01 eV. Those forms are included, but a face, or a guest on a site, may have a lower one too. The changes in the rigid work and the traction depend far more on the guest's form, and on how it lies to the cut: with N in AlN, two equally low forms give the first as 0.0 and −1.0 eV. r²SCAN overstates ferromagnetic metals' moments, so PBEsol is the main method here.", "change_in_the_relaxed_work_eV_per_guest": {"PBEsol": -2.59, "r2SCAN": -3.29, "RPBE": -2.67, "r2SCAN+rVV10": -3.27}, "agreement_on_that_change": "The methods agree on the sign. They span 0.7 eV, or 24% of their mean size.", "change_in_the_relaxed_work_percent": {"PBEsol": -39.2, "r2SCAN": -56.9, "RPBE": -51.4, "r2SCAN+rVV10": -49.0}, "change_in_the_rigid_work_eV_per_guest": {"PBEsol": -1.83, "r2SCAN": -1.93, "RPBE": -1.77, "r2SCAN+rVV10": -1.95}, "change_in_the_peak_traction_percent": {"PBEsol": -24.6, "r2SCAN": -30.7, "RPBE": -28.5, "r2SCAN+rVV10": -29.1}, "agreement_on_the_traction's_change": "The methods agree on the sign. They span 6.1 percentage points, or 22% of their mean size.", "relaxed_work_of_separation_J_per_m2": {"with_guests": {"PBEsol": 3.08, "r2SCAN": 1.887, "RPBE": 1.846, "r2SCAN+rVV10": 2.59}, "clean": {"PBEsol": 5.07, "r2SCAN": 4.38, "RPBE": 3.8, "r2SCAN+rVV10": 5.07}}, "peak_traction_GPa": {"with_guests": {"PBEsol": 27.4, "r2SCAN": 24.0, "RPBE": 20.7, "r2SCAN+rVV10": 26.1}, "clean": {"PBEsol": 36.3, "r2SCAN": 34.7, "RPBE": 28.9, "r2SCAN+rVV10": 36.9}}, "cut": {"bonds_broken_in_the_cell": "12 Co–Co of 2.44 Å", "outermost_atoms": "4 Co on both faces", "gap_between_its_atomic_planes_ang": 1.98}, "perfect_crystal_PBEsol": {"space_group": "P6_3/mmc (194)", "conventional_cell_to_which_the_indices_refer": {"a_ang": 2.457, "c_ang": 3.969, "gamma": 120.0}, "atoms": [{"element": "Co", "neighbours_ang": "6 Co at 2.439, 6 Co at 2.457", "bader_charge_e": 0.0, "moment_muB": 1.64}]}, "guest_in_the_crystal_PBEsol": {"distance_from_the_cut's_middle_ang": 1.07, "neighbours_ang": "6 Co at 2.457, 6 Co at 2.578", "bader_charge_e": 0.16, "moment_muB": -0.05, "expansion_along_the_normal_ang": 0.22, "starts_on_the_coarser_mesh": [{"start": "one of the search's", "ended": "as the one given"}], "structure": {"cell_ang": [[4.915, 0.0, 0.0], [2.457, 4.256, 0.0], [0.0, 0.0, 16.092]], "atoms_ang": ["Co -1.229 -0.737 1.128", "Co -1.229 0.709 3.064", "Co -1.229 -0.711 5.061", "Co -1.229 0.709 7.040", "Co -1.229 -0.711 9.020", "Co -1.229 0.709 11.017", "Co -1.229 -0.737 12.953", "Co 0.024 1.433 1.128", "Co -0.003 2.839 3.073", "Co 0.002 1.420 5.061", "Co 0.001 2.837 7.040", "Co 0.002 1.420 9.020", "Co -0.003 2.839 11.008", "Co 0.024 1.433 12.953", "Co -0.004 2.840 15.087", "Co 1.229 -0.709 1.040", "Co 1.229 0.706 3.073", "Co 1.229 -0.709 5.055", "Co 1.229 0.710 7.040", "Co 1.229 -0.709 9.025", "Co 1.229 0.706 11.008", "Co 1.229 -0.709 13.041", "Co 1.229 0.705 15.087", "Co 2.433 1.433 1.128", "Co 2.460 2.839 3.073", "Co 2.456 1.420 5.061", "Co 2.457 2.837 7.040", "Co 2.456 1.420 9.020", "Co 2.460 2.839 11.008", "Co 2.433 1.433 12.953", "Co 2.461 2.840 15.087", "Te -1.229 0.709 15.087"]}}, "guest_on_a_face_PBEsol": {"face": "upper", "height_over_the_host's_outermost_atom_ang": 1.03, "neighbours_ang": "6 Co at 2.664", "bader_charge_e": -0.14, "moment_muB": 0.04, "work_function_eV": {"upper_face": 4.4, "lower_face": 5.14}, "moment_muB_per_cell": 49.68, "starts_on_the_coarser_mesh": [{"start": "one of the search's", "ended": "as the one given"}], "structure": {"cell_ang": [[4.915, 0.0, 0.0], [2.457, 4.256, 0.0], [0.0, 0.0, 26.4]], "atoms_ang": ["Co -1.230 -0.709 6.285", "Co -1.230 0.709 8.220", "Co -1.230 -0.708 10.231", "Co -1.230 0.709 12.203", "Co -1.230 -0.710 14.188", "Co -1.230 0.709 16.145", "Co -1.230 -0.689 18.155", "Co -0.002 1.418 6.285", "Co -0.001 2.837 8.217", "Co -0.002 1.418 10.231", "Co -0.001 2.837 12.203", "Co -0.001 1.418 14.188", "Co 0.006 2.833 16.184", "Co -0.019 1.408 18.155", "Co 0.003 2.835 20.093", "Co 1.228 -0.710 6.286", "Co 1.228 0.709 8.217", "Co 1.228 -0.710 10.229", "Co 1.228 0.709 12.203", "Co 1.228 -0.710 14.188", "Co 1.228 0.717 16.184", "Co 1.228 -0.710 18.156", "Co 1.228 0.714 20.093", "Co 2.457 1.418 6.285", "Co 2.456 2.837 8.217", "Co 2.457 1.418 10.231", "Co 2.456 2.837 12.203", "Co 2.456 1.418 14.188", "Co 2.449 2.833 16.184", "Co 2.474 1.408 18.155", "Co 2.452 2.835 20.093", "Te -1.230 0.709 21.121"]}}, "clean_slab_PBEsol": {"work_function_eV": 5.13, "moment_muB_per_cell": 51.3, "largest_move_from_the_crystal's_sites_ang": 0.04}, "rigid_opening_with_guests_PBEsol": {"columns": ["opening_ang", "energy_J_per_m2", "traction_GPa", "largest_moment_muB"], "rows": ["0 | 0.0 | 0.13 | 1.66", "0.25 | 0.34 | 22.8 | 1.71", "0.45 | 0.854 | 27.3 | 1.74", "0.49 | 0.964 | 27.4 | 1.74", "0.65 | 1.399 | 26.3 | 1.75", "0.9 | 2.009 | 21.9 | 1.76", "1.4 | 2.874 | 12.7 | 1.77", "2.2 | 3.495 | 4.07 | 1.78", "apart | 3.741 | – | 1.78"]}, "rigid_opening_clean_PBEsol": {"columns": ["opening_ang", "energy_J_per_m2", "traction_GPa", "largest_moment_muB"], "rows": ["0 | 0.0 | -0.28 | 1.64", "0.25 | 0.416 | 28.7 | 1.7", "0.45 | 1.076 | 35.7 | 1.74", "0.54 | 1.403 | 36.3 | 1.75", "0.65 | 1.801 | 35.6 | 1.76", "0.9 | 2.638 | 30.7 | 1.77", "1.4 | 3.866 | 18.5 | 1.77", "2.2 | 4.782 | 6.15 | 1.76", "apart | 5.146 | – | 1.75"]}, "run_times": ["PBEsol relaxation of the crystal, in VASP (2 atoms): 621 s on 16 vCPUs (AMD EPYC).", "a search of cuts and their faces on the learned potential PET-OMat (8 atoms): 59 s on 16 vCPUs (Intel Xeon).", "PBEsol relaxation of a slab, in VASP (8 atoms): 302 s on 16 vCPUs (AMD EPYC).", "PBEsol relaxation of a slab, from a shake, in VASP (8 atoms): 1,439 s on 16 vCPUs (AMD EPYC).", "a search of faces in a wider cell on the learned potential PET-OMat (32 atoms): 174 s on 16 vCPUs (AMD EPYC).", "PBEsol relaxation of a slab, in VASP, 2 runs (32 atoms): 1,550 to 3,210 s each on 32 vCPUs (AMD EPYC, Intel Xeon).", "PBEsol relaxation of a slab, from a shake, in VASP (32 atoms): 11,668 s on 32 vCPUs (AMD EPYC).", "a search of a guest's sites on the learned potential PET-OMat (32 atoms): 67 s on 16 vCPUs (AMD EPYC).", "PBEsol single point of the closed cell, in VASP, 3 runs (32 atoms): 987 to 1,552 s each on 32 vCPUs (AMD EPYC, Intel Xeon).", "PBEsol single point of a slab, in VASP, 4 runs (32 atoms): 1,635 to 3,483 s each on 32 vCPUs (AMD EPYC).", "PBEsol single point of a partly opened cut, in VASP, 14 runs (32 atoms): 1,065 to 3,870 s each on 32 vCPUs (AMD EPYC, Intel Xeon).", "r²SCAN relaxation of the crystal, in VASP (2 atoms): 538 s on 16 vCPUs (AMD EPYC).", "r²SCAN single point of the closed cell, in VASP, 2 runs (32 atoms): 1,432 to 2,827 s each on 32 vCPUs (AMD EPYC).", "r²SCAN single point of a slab, in VASP, 4 runs (32 atoms): 1,884 to 6,793 s each on 32 vCPUs (AMD EPYC, Intel Xeon).", "r²SCAN single point of a partly opened cut, in VASP, 2 runs (32 atoms): 2,126 to 2,935 s each on 32 vCPUs (AMD EPYC, Intel Xeon).", "RPBE relaxation of the crystal, in VASP (2 atoms): 219 s on 16 vCPUs (AMD EPYC).", "RPBE single point of the closed cell, in VASP, 2 runs (32 atoms): 1,175 to 1,320 s each on 32 vCPUs (AMD EPYC).", "RPBE single point of a slab, in VASP, 4 runs (32 atoms): 1,266 to 2,701 s each on 32 vCPUs (AMD EPYC, Intel Xeon).", "RPBE single point of a partly opened cut, in VASP, 2 runs (32 atoms): 1,412 to 1,922 s each on 32 vCPUs (AMD EPYC, Intel Xeon).", "r²SCAN+rVV10 single point of the closed cell, in VASP, 2 runs (32 atoms): 2,152 to 3,561 s each on 32 vCPUs (Intel Xeon).", "r²SCAN+rVV10 single point of a slab, in VASP, 4 runs (32 atoms): 2,270 to 7,505 s each on 32 vCPUs (AMD EPYC, Intel Xeon).", "r²SCAN+rVV10 single point of a partly opened cut, in VASP, 2 runs (32 atoms): 2,403 to 3,358 s each on 32 vCPUs (AMD EPYC).", "PBEsol relaxation of the crystal with its guest, in VASP (32 atoms): 1,623 s on 32 vCPUs (Intel Xeon)."]}